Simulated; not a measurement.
{"material": "P4/nmm NdOCl(001) on P4₁2₁2 TeO₂(100)", "family": "junctions of semiconductors and insulators", "design": {"substrate": "TeO2", "film": "NdOCl", "fit": 1}, "method": "One abrupt interface between two stoichiometric slabs in vacuum, at 0 K, with the film strained to the substrate. Indices are on the axes of each space group's standard setting. Each crystal was relaxed beforehand in r²SCAN+rVV10 in VASP. The learned potential PET-MAD ranked its faces and endings, and with D3 chose the arrangement, and but for magnetic metals and some other magnets set the film's thinning and inner displacements and each slab's far face, which DFT holds as they are. r²SCAN+rVV10 in our DFT code (PAW, 480 eV, dipole correction) relaxed up to 6 Å on each side of the interface, and the same atoms of each slab alone, for up to three pairs of endings. The values are those of the pair with the highest work of separation less the cost of its two cuts, which is the potential's less what the bare slabs gain in DFT. Band edges are those of the unstrained bulk crystals in HSE06, plus any spin–orbit shift from r²SCAN in VASP, lined up by the atoms' potentials in each slab's middle, and followed to the interface along any field there.", "check_against_measurements": {"summary": "The valence offsets were compared with published measurements on 103 pairs, whatever face was measured, and the conduction offsets on 40, many of them derived from measured gaps. They were 0.91 and 0.93 eV off (root mean square). Half of the valence offsets were within 0.38 eV, but 19 missed by over 1 eV, and the worst by 3.9 eV. Sorted afterwards, those with a face that is said to be made neutral by a partly filled plane, or with a warning of a field, did no better than predicting no change, and those with a gap of over 6 eV were about 1.2 eV off. The work and the dipole are unchecked. About a fifth of the library was added after this comparison: most of its magnets, ordered alloys and semimetals, every crystal of over 24 atoms, and those with Pr, Nd or a noble gas.", "properties": {"valence offset": {"bar": "missed, with a mean error in a change of 0.92 eV, against a bar of 0.35 and 1.76 for predicting no change", "least_change_taken_as_resolved": "0.95 eV"}, "conduction offset": {"bar": "missed, with a mean error in a change of 0.70 eV, against a bar of 0.35 and 1.42 for predicting no change", "least_change_taken_as_resolved": "0.95 eV"}}}, "warnings": ["The 4f electrons of Nd are held in the core, as for a trivalent atom, by pslibrary's PAW files with an added f projector that was set by agreement with VASP.", "In real NdOCl, 4f levels can lie inside this gap, which may then be narrower by half an eV or more, and neither code has them.", "Nothing tests how far the two crystals would react in time, or whether this interface could be grown. Other faces, endings or oxygen contents can give very different values."], "caution": "Some of these results are doubtful; see the notes after them.", "substrate": {"formula": "TeO2", "space_group": "P4_12_12", "lattice_lengths_A": [4.776, 4.776, 7.6], "face": "(100)", "cells_in_the_ending": 1, "outer_planes_before_relaxing": "Te, O at 0.5 Å, O₂ at 1.1 Å, O at 1.6 Å (the cut goes through a plane of Te₂, and leaves it partly filled, with Te)", "on_the_relaxed_bare_face": "each element's outermost atom lies at a depth of 0.0 Å for Te and 0.2 Å for O", "hse06_gap_eV": 4.13, "r2scan_rvv10_gap_without_spin_orbit_coupling_eV": 3.46, "spin_orbit_coupling_included": true, "bare_ionisation_energy_eV": 6.53, "bare_electron_affinity_eV": 2.41}, "film": {"formula": "NdOCl", "space_group": "P4/nmm", "lattice_lengths_A": [4.031, 4.031, 6.765], "face": "(001)", "cells_in_the_ending": 1, "outer_planes_before_relaxing": "Cl, Nd at 1.3 Å, O₂ at 2.5 Å", "on_the_relaxed_bare_face": "each element's outermost atom lies at a depth of 0.0 Å for Cl, 1.4 Å for Nd and 2.6 Å for O", "note": "The lattice lengths are the unstrained crystal's, and the bare levels the strained film's.", "hse06_gap_eV": 5.94, "r2scan_rvv10_gap_without_spin_orbit_coupling_eV": 5.06, "spin_orbit_coupling_included": true, "bare_ionisation_energy_eV": 7.98, "bare_electron_affinity_eV": 2.04}, "fit": "7 cells of NdOCl(001) on 3 of TeO₂(100), with [120] along [011], in 108.9 Å² and 270 atoms; the film is strained by +0.3% and −4.6% in the plane and +2.7% along its normal", "values": {"valence_offset_eV": -1.29, "conduction_offset_eV": 0.52, "work_of_separation_J_per_m2": 0.19, "shortest_distance_across_A": 3.27, "interface_dipole_eV": 0.15, "alignment": "straddling (type I), with the lower conduction edge in TeO₂ and the higher valence edge in TeO₂"}, "standard_errors": {}, "definitions": {"valence_offset_eV": "The film's valence edge less the substrate's.", "conduction_offset_eV": "The film's conduction edge less the substrate's.", "work_of_separation_J_per_m2": "The energy to part the interface into two relaxed slabs, with the film still strained.", "shortest_distance_across_A": "The shortest distance between an atom of the substrate and one of the film.", "interface_dipole_eV": "How far joining raises the film's levels against the substrate's, from where a common vacuum level puts them."}, "search": ["the learned potential PET-MAD, with D3's dispersion, relaxed 32 placings, and has a work of separation of 0.23 J/m² for this one", "TeO₂ ends, before relaxing and in one cell of its face, in Te, O at 0.5 Å, O₂ at 1.1 Å, O at 1.6 Å (the cut goes through a plane of Te₂, and leaves it partly filled, with Te)", "NdOCl ends, before relaxing and in one cell of its face, in Cl, Nd at 1.3 Å, O₂ at 2.5 Å", "the potential has no spin, and was given La in place of Nd"], "other_endings": [], "bonding": "shortest distance across 3.27 Å (Cl–O, the film's atom first); contacts within 1.17 times their covalent radii and 0.7 Å of both atoms' shortest: none", "structure": {"cell_A": [[4.776, 7.6, 0.0], [-9.552, 7.6, 0.0], [0.0, 0.0, 56.0]], "symbols": "Te O O O O Te Te O O O O Te Te O O O O Te Te O O O O Te Te O O O O Te Te O O O O Te Te O O O O Te Te O O O O Te Te O O O O Te Te O O O O Te Te O O O O Te Te O O O O Te Te O O O O Te Te O O O O Te Te O O O O Te Te O O O O Te Te O O O O Te Te O O O O Te Te O O O O Te Te O O O O Te Te O O O O Te Te O O O O Te Te O O O O Te Te O O O O Te Cl Nd O O Nd Cl Cl Nd O O Nd Cl Cl Nd O O Nd Cl Cl Nd O O Nd Cl Cl Nd O O Nd Cl Cl Nd O O Nd Cl Cl Nd O O Nd Cl Cl Nd O O Nd Cl Cl Nd O O Nd Cl Cl Nd O O Nd Cl Cl Nd O O Nd Cl Cl Nd O O Nd Cl Cl Nd O O Nd Cl Cl Nd O O Nd Cl Cl Nd O O Nd Cl Cl Nd O O Nd Cl Cl Nd O O Nd Cl Cl Nd O O Nd Cl Cl Nd O O Nd Cl Cl Nd O O Nd Cl Cl Nd O O Nd Cl", "substrate_atoms": 144, "positions_from_the_learned_potential_A": [[-0.1, 7.51, 7.62], [-6.37, 6.4, 7.79], [-3.12, 11.74, 8.59], [-0.72, 9.11, 8.36], [-8.67, 6.99, 9.18], [-2.53, 13.15, 9.57], [-2.3, 9.63, 9.83], [-1.15, 11.01, 10.41], [-4.05, 12.85, 11.01], [-1.66, 8.18, 10.92], [-3.53, 10.01, 11.47], [-4.66, 11.42, 12.08], [-0.13, 7.61, 12.24], [-6.03, 6.19, 12.79], [-3.04, 11.89, 13.34], [-0.66, 9.01, 13.42], [-8.4, 7.11, 13.91], [-2.5, 13.3, 14.46], [-2.28, 9.5, 14.68], [-1.16, 10.91, 15.23], [-4.12, 12.81, 15.73], [-1.73, 8.09, 15.8], [-3.54, 9.99, 16.3], [-4.67, 11.4, 16.85], [-0.11, 7.6, 17.07], [-6.01, 6.19, 17.62], [-3.04, 11.89, 18.11], [-0.66, 9.01, 18.19], [-8.4, 7.11, 18.69], [-2.5, 13.3, 19.24], [-2.28, 9.5, 19.46], [-1.16, 10.91, 20.0], [-4.12, 12.81, 20.5], [-1.73, 8.09, 20.58], [-3.53, 9.99, 21.13], [-4.65, 11.41, 21.67], [-0.12, 7.65, 21.84], [-5.99, 6.17, 22.38], [-3.09, 11.96, 22.98], [-0.75, 9.04, 22.95], [-8.32, 7.23, 23.48], [-7.23, 5.8, 24.06], [-2.29, 9.32, 24.39], [-0.97, 10.8, 24.83], [-3.96, 12.91, 25.48], [-1.68, 7.92, 25.37], [-3.28, 10.12, 26.21], [-4.67, 11.37, 26.27], [-4.88, 7.51, 7.62], [3.18, 6.4, 7.79], [1.65, 4.14, 8.59], [-5.49, 9.11, 8.36], [0.88, 6.99, 9.18], [2.24, 5.55, 9.57], [-7.08, 9.63, 9.83], [-5.93, 11.01, 10.41], [0.72, 5.25, 11.01], [-6.43, 8.18, 10.92], [1.24, 2.41, 11.47], [0.12, 3.82, 12.08], [-4.91, 7.61, 12.24], [3.52, 6.19, 12.79], [1.73, 4.29, 13.34], [-5.43, 9.01, 13.42], [1.16, 7.11, 13.91], [2.28, 5.7, 14.46], [-7.05, 9.5, 14.68], [-5.93, 10.91, 15.23], [0.66, 5.21, 15.73], [-6.51, 8.09, 15.8], [1.23, 2.39, 16.3], [0.11, 3.8, 16.85], [-4.88, 7.6, 17.07], [3.54, 6.19, 17.62], [1.73, 4.29, 18.11], [-5.43, 9.01, 18.19], [1.16, 7.11, 18.69], [2.28, 5.7, 19.24], [-7.05, 9.5, 19.46], [-5.93, 10.91, 20.0], [0.66, 5.21, 20.5], [-6.51, 8.09, 20.58], [1.26, 2.38, 21.12], [0.15, 3.82, 21.68], [-4.9, 7.62, 21.85], [3.6, 6.2, 22.45], [1.7, 4.39, 22.95], [-5.54, 8.99, 22.97], [1.22, 7.24, 23.43], [2.31, 5.83, 24.07], [-7.03, 9.36, 24.43], [-5.64, 10.82, 24.73], [0.6, 5.42, 25.34], [-6.46, 8.05, 25.55], [1.58, 2.8, 26.17], [0.06, 3.87, 26.23], [4.68, 7.51, 7.62], [-1.59, 6.4, 7.79], [-3.12, 4.14, 8.59], [-0.72, 1.51, 8.36], [-3.89, 6.99, 9.18], [-2.53, 5.55, 9.57], [-2.3, 2.03, 9.83], [-1.15, 3.41, 10.41], [-4.05, 5.25, 11.01], [3.12, 8.18, 10.92], [1.24, 10.01, 11.47], [-4.66, 3.82, 12.08], [4.64, 7.61, 12.24], [-1.26, 6.19, 12.79], [-3.04, 4.29, 13.34], [-0.66, 1.41, 13.42], [-3.62, 7.11, 13.91], [-2.5, 5.7, 14.46], [-2.28, 1.9, 14.68], [-1.16, 3.31, 15.23], [-4.12, 5.21, 15.73], [3.04, 8.09, 15.8], [1.23, 9.99, 16.3], [-4.67, 3.8, 16.85], [4.67, 7.6, 17.07], [-1.23, 6.19, 17.62], [-3.04, 4.29, 18.11], [-0.66, 1.41, 18.19], [-3.62, 7.11, 18.69], [-2.5, 5.7, 19.24], [-2.28, 1.9, 19.46], [-1.16, 3.31, 20.0], [-4.12, 5.21, 20.5], [3.04, 8.09, 20.58], [1.25, 9.98, 21.13], [-4.65, 3.82, 21.68], [4.69, 7.63, 21.82], [-1.22, 6.21, 22.44], [-3.11, 4.37, 22.98], [-0.69, 1.45, 22.9], [-3.63, 7.19, 23.53], [-2.45, 5.81, 24.07], [2.52, 9.32, 24.3], [-0.92, 3.17, 24.73], [-3.97, 5.21, 25.57], [3.12, 7.89, 25.27], [1.52, 10.01, 26.09], [0.14, 11.24, 26.32], [-4.74, 3.92, 48.38], [-2.01, 3.38, 46.91], [1.06, 9.89, 45.65], [-3.03, 5.01, 45.61], [-4.74, 3.92, 44.35], [-2.01, 3.38, 42.94], [-4.74, 3.92, 41.18], [-2.01, 3.38, 39.81], [1.06, 9.89, 38.61], [-3.04, 5.01, 38.56], [-4.74, 3.92, 37.35], [-2.01, 3.38, 35.99], [-4.74, 3.92, 34.23], [-2.01, 3.37, 32.82], [1.06, 9.88, 31.57], [-3.03, 5.01, 31.54], [-4.74, 3.92, 30.28], [-2.05, 3.4, 28.89], [-6.79, 7.18, 48.38], [-4.06, 6.64, 46.91], [-5.76, 5.55, 45.65], [-5.08, 8.26, 45.61], [-6.79, 7.18, 44.35], [-4.06, 6.64, 42.94], [-6.79, 7.18, 41.18], [-4.06, 6.64, 39.81], [-5.77, 5.55, 38.61], [-5.08, 8.26, 38.56], [-6.79, 7.18, 37.35], [-4.06, 6.64, 35.99], [-6.79, 7.18, 34.23], [-4.07, 6.64, 32.82], [-5.77, 5.55, 31.56], [-5.07, 8.26, 31.5], [-6.78, 7.18, 30.21], [-4.05, 6.6, 28.81], [-3.38, 9.35, 48.38], [-0.65, 8.81, 46.91], [-2.35, 7.72, 45.65], [-1.67, 10.44, 45.61], [-3.38, 9.35, 44.35], [-0.65, 8.81, 42.94], [-3.38, 9.35, 41.18], [-0.65, 8.81, 39.81], [-2.36, 7.72, 38.61], [-1.67, 10.43, 38.56], [-3.38, 9.35, 37.35], [-0.65, 8.81, 35.99], [-3.38, 9.35, 34.23], [-0.65, 8.8, 32.81], [-2.35, 7.72, 31.56], [-1.67, 10.43, 31.51], [-3.37, 9.34, 30.23], [-0.64, 8.79, 28.81], [0.72, 2.83, 48.38], [-6.1, 9.89, 46.91], [-7.81, 8.81, 45.65], [2.43, 3.92, 45.61], [0.72, 2.84, 44.35], [-6.11, 9.89, 42.94], [0.72, 2.83, 41.18], [-6.11, 9.89, 39.81], [-7.81, 8.81, 38.61], [2.42, 3.92, 38.56], [0.72, 2.83, 37.35], [-6.11, 9.89, 35.99], [0.72, 2.83, 34.23], [-6.1, 9.89, 32.8], [-7.81, 8.8, 31.55], [2.43, 3.92, 31.51], [0.72, 2.82, 30.25], [-6.1, 9.84, 28.86], [-5.42, 12.61, 48.38], [-2.69, 12.06, 46.91], [-4.4, 10.98, 45.65], [-3.72, 13.69, 45.61], [-5.42, 12.61, 44.35], [-2.69, 12.06, 42.94], [-5.42, 12.6, 41.18], [-2.69, 12.06, 39.81], [-4.4, 10.98, 38.61], [-3.72, 13.69, 38.56], [-5.42, 12.61, 37.35], [-2.69, 12.06, 35.99], [-5.42, 12.6, 34.23], [-2.7, 12.07, 32.81], [-4.39, 10.98, 31.54], [-3.72, 13.69, 31.5], [-5.42, 12.62, 30.27], [-2.68, 12.1, 28.81], [-1.33, 6.09, 48.38], [1.4, 5.55, 46.91], [-0.3, 4.46, 45.65], [0.38, 7.18, 45.61], [-1.33, 6.09, 44.35], [1.4, 5.55, 42.94], [-1.33, 6.09, 41.18], [1.4, 5.55, 39.81], [-0.31, 4.46, 38.61], [0.37, 7.18, 38.56], [-1.33, 6.09, 37.35], [1.4, 5.55, 35.99], [-1.33, 6.09, 34.23], [1.4, 5.55, 32.81], [-0.3, 4.46, 31.56], [0.38, 7.17, 31.51], [-1.34, 6.1, 30.27], [1.42, 5.54, 28.79], [2.08, 8.26, 48.38], [0.04, 0.12, 46.91], [3.11, 6.64, 45.65], [-0.99, 1.75, 45.61], [2.08, 8.27, 44.35], [0.03, 0.12, 42.94], [2.08, 8.26, 41.18], [0.03, 0.12, 39.81], [3.1, 6.63, 38.61], [-0.99, 1.75, 38.56], [2.08, 8.26, 37.35], [0.03, 0.12, 35.99], [2.08, 8.26, 34.23], [0.04, 0.12, 32.81], [3.1, 6.63, 31.56], [-0.98, 1.74, 31.51], [2.08, 8.27, 30.24], [0.02, 0.12, 28.79]], "relaxed_positions_A": [[-0.1, 7.51, 7.62], [-6.37, 6.4, 7.79], [-3.12, 11.74, 8.59], [-0.72, 9.11, 8.36], [-8.67, 6.99, 9.18], [-2.53, 13.15, 9.57], [-2.3, 9.63, 9.83], [-1.15, 11.01, 10.41], [-4.05, 12.85, 11.01], [-1.66, 8.18, 10.92], [-3.53, 10.01, 11.47], [-4.66, 11.42, 12.08], [-0.13, 7.61, 12.24], [-6.03, 6.19, 12.79], [-3.04, 11.89, 13.34], [-0.66, 9.01, 13.42], [-8.4, 7.11, 13.91], [-2.5, 13.3, 14.46], [-2.28, 9.5, 14.68], [-1.16, 10.91, 15.23], [-4.12, 12.81, 15.73], [-1.73, 8.09, 15.8], [-3.54, 9.99, 16.3], [-4.67, 11.4, 16.85], [-0.11, 7.6, 17.07], [-6.01, 6.19, 17.62], [-3.04, 11.89, 18.11], [-0.66, 9.01, 18.19], [-8.4, 7.11, 18.69], [-2.5, 13.3, 19.24], [-2.28, 9.5, 19.46], [-1.16, 10.91, 20.0], [-4.12, 12.81, 20.5], [-1.73, 8.09, 20.58], [-3.52, 9.99, 21.12], [-4.65, 11.41, 21.66], [-0.13, 7.64, 21.83], [-5.98, 6.18, 22.4], [-3.09, 11.97, 22.97], [-0.75, 9.03, 22.94], [-8.33, 7.22, 23.43], [-7.24, 5.81, 24.04], [-2.27, 9.34, 24.37], [-0.97, 10.82, 24.8], [-4.02, 12.94, 25.44], [-1.68, 7.98, 25.4], [-3.3, 10.18, 26.16], [-4.7, 11.4, 26.22], [-4.88, 7.51, 7.62], [3.18, 6.4, 7.79], [1.65, 4.14, 8.59], [-5.49, 9.11, 8.36], [0.88, 6.99, 9.18], [2.24, 5.55, 9.57], [-7.08, 9.63, 9.83], [-5.93, 11.01, 10.41], [0.72, 5.25, 11.01], [-6.43, 8.18, 10.92], [1.24, 2.41, 11.47], [0.12, 3.82, 12.08], [-4.91, 7.61, 12.24], [3.52, 6.19, 12.79], [1.73, 4.29, 13.34], [-5.43, 9.01, 13.42], [1.16, 7.11, 13.91], [2.28, 5.7, 14.46], [-7.05, 9.5, 14.68], [-5.93, 10.91, 15.23], [0.66, 5.21, 15.73], [-6.51, 8.09, 15.8], [1.23, 2.39, 16.3], [0.11, 3.8, 16.85], [-4.88, 7.6, 17.07], [3.54, 6.19, 17.62], [1.73, 4.29, 18.11], [-5.43, 9.01, 18.19], [1.16, 7.11, 18.69], [2.28, 5.7, 19.24], [-7.05, 9.5, 19.46], [-5.93, 10.91, 20.0], [0.66, 5.21, 20.5], [-6.51, 8.09, 20.58], [1.26, 2.39, 21.12], [0.14, 3.81, 21.67], [-4.89, 7.62, 21.81], [3.59, 6.2, 22.44], [1.69, 4.38, 22.95], [-5.5, 9.02, 22.91], [1.21, 7.23, 23.43], [2.3, 5.82, 24.04], [-7.0, 9.36, 24.32], [-5.66, 10.83, 24.68], [0.64, 5.38, 25.38], [-6.42, 8.03, 25.39], [1.59, 2.73, 26.08], [0.09, 3.81, 26.19], [4.68, 7.51, 7.62], [-1.59, 6.4, 7.79], [-3.12, 4.14, 8.59], [-0.72, 1.51, 8.36], [-3.89, 6.99, 9.18], [-2.53, 5.55, 9.57], [-2.3, 2.03, 9.83], [-1.15, 3.41, 10.41], [-4.05, 5.25, 11.01], [3.12, 8.18, 10.92], [1.24, 10.01, 11.47], [-4.66, 3.82, 12.08], [4.64, 7.61, 12.24], [-1.26, 6.19, 12.79], [-3.04, 4.29, 13.34], [-0.66, 1.41, 13.42], [-3.62, 7.11, 13.91], [-2.5, 5.7, 14.46], [-2.28, 1.9, 14.68], [-1.16, 3.31, 15.23], [-4.12, 5.21, 15.73], [3.04, 8.09, 15.8], [1.23, 9.99, 16.3], [-4.67, 3.8, 16.85], [4.67, 7.6, 17.07], [-1.23, 6.19, 17.62], [-3.04, 4.29, 18.11], [-0.66, 1.41, 18.19], [-3.62, 7.11, 18.69], [-2.5, 5.7, 19.24], [-2.28, 1.9, 19.46], [-1.16, 3.31, 20.0], [-4.12, 5.21, 20.5], [3.04, 8.09, 20.58], [1.24, 9.99, 21.13], [-4.66, 3.82, 21.66], [4.68, 7.62, 21.81], [-1.21, 6.2, 22.44], [-3.11, 4.38, 22.98], [-0.68, 1.43, 22.89], [-3.61, 7.19, 23.48], [-2.47, 5.8, 24.05], [2.55, 9.33, 24.27], [-0.92, 3.2, 24.7], [-4.01, 5.25, 25.53], [3.13, 7.95, 25.29], [1.53, 10.09, 26.04], [0.13, 11.28, 26.28], [-4.75, 3.91, 48.29], [-2.02, 3.37, 46.82], [1.05, 9.88, 45.56], [-3.04, 5.0, 45.51], [-4.75, 3.91, 44.26], [-2.02, 3.37, 42.84], [-4.75, 3.91, 41.08], [-2.02, 3.37, 39.72], [1.05, 9.88, 38.52], [-3.04, 5.0, 38.46], [-4.75, 3.91, 37.26], [-2.02, 3.37, 35.9], [-4.75, 3.91, 34.14], [-2.02, 3.37, 32.78], [1.05, 9.88, 31.59], [-3.04, 5.0, 31.55], [-4.75, 3.92, 30.35], [-2.07, 3.4, 28.96], [-6.79, 7.17, 48.29], [-4.07, 6.63, 46.82], [-5.77, 5.54, 45.56], [-5.09, 8.26, 45.51], [-6.8, 7.17, 44.26], [-4.07, 6.63, 42.84], [-6.8, 7.17, 41.08], [-4.07, 6.63, 39.72], [-5.77, 5.54, 38.52], [-5.09, 8.26, 38.46], [-6.8, 7.17, 37.26], [-4.07, 6.63, 35.9], [-6.8, 7.17, 34.14], [-4.07, 6.63, 32.78], [-5.78, 5.54, 31.59], [-5.09, 8.25, 31.53], [-6.79, 7.17, 30.32], [-4.07, 6.58, 28.9], [-3.38, 9.34, 48.29], [-0.65, 8.8, 46.82], [-2.36, 7.71, 45.56], [-1.68, 10.43, 45.51], [-3.38, 9.34, 44.26], [-0.66, 8.8, 42.84], [-3.38, 9.34, 41.08], [-0.66, 8.8, 39.72], [-2.36, 7.71, 38.52], [-1.68, 10.43, 38.46], [-3.39, 9.34, 37.26], [-0.66, 8.8, 35.9], [-3.38, 9.34, 34.14], [-0.65, 8.79, 32.77], [-2.36, 7.71, 31.58], [-1.68, 10.42, 31.53], [-3.38, 9.33, 30.31], [-0.64, 8.81, 28.9], [0.71, 2.83, 48.29], [-6.11, 9.88, 46.82], [-7.82, 8.8, 45.56], [2.42, 3.91, 45.51], [0.71, 2.83, 44.26], [-6.11, 9.88, 42.84], [0.71, 2.82, 41.08], [-6.11, 9.88, 39.72], [-7.82, 8.8, 38.52], [2.41, 3.91, 38.46], [0.71, 2.83, 37.26], [-6.11, 9.88, 35.9], [0.71, 2.82, 34.14], [-6.1, 9.88, 32.78], [-7.82, 8.79, 31.59], [2.42, 3.91, 31.53], [0.72, 2.81, 30.34], [-6.11, 9.84, 28.94], [-5.43, 12.6, 48.29], [-2.7, 12.06, 46.82], [-4.4, 10.97, 45.56], [-3.72, 13.69, 45.51], [-5.43, 12.6, 44.26], [-2.7, 12.06, 42.84], [-5.43, 12.6, 41.08], [-2.7, 12.06, 39.72], [-4.41, 10.97, 38.52], [-3.73, 13.68, 38.46], [-5.43, 12.6, 37.26], [-2.7, 12.06, 35.9], [-5.43, 12.6, 34.14], [-2.7, 12.05, 32.78], [-4.4, 10.97, 31.57], [-3.73, 13.68, 31.53], [-5.43, 12.6, 30.34], [-2.7, 12.09, 28.9], [-1.34, 6.08, 48.29], [1.39, 5.54, 46.82], [-0.31, 4.46, 45.56], [0.37, 7.17, 45.51], [-1.34, 6.09, 44.26], [1.39, 5.54, 42.84], [-1.34, 6.08, 41.08], [1.39, 5.54, 39.72], [-0.32, 4.46, 38.52], [0.37, 7.17, 38.46], [-1.34, 6.08, 37.26], [1.39, 5.54, 35.9], [-1.34, 6.08, 34.14], [1.39, 5.54, 32.77], [-0.31, 4.45, 31.58], [0.37, 7.17, 31.51], [-1.35, 6.09, 30.33], [1.41, 5.5, 28.88], [2.08, 8.26, 48.29], [0.03, 0.11, 46.82], [3.1, 6.63, 45.56], [-0.99, 1.74, 45.51], [2.07, 8.26, 44.26], [0.03, 0.11, 42.84], [2.07, 8.25, 41.08], [0.03, 0.11, 39.72], [3.1, 6.63, 38.52], [-1.0, 1.74, 38.46], [2.07, 8.26, 37.26], [0.03, 0.11, 35.9], [2.07, 8.25, 34.14], [0.02, 0.11, 32.78], [3.09, 6.63, 31.58], [-1.0, 1.74, 31.53], [2.07, 8.26, 30.31], [0.02, 0.12, 28.9]], "largest_force_eV_per_A": 0.04}, "notes_on_the_results": {"warnings": ["TeO₂'s bare levels, and so the dipole, are those of its partly filled plane, and may be far from a real surface's. So may the line-up, where the crystals hardly bond."]}, "run_times": ["structure search with the learned potential PET-MAD and D3 (270 atoms): 514 s on 16 vCPUs (Intel Xeon).", "r²SCAN+rVV10 potentials and edges of a bulk crystal in our DFT code, 2 runs (6 to 12 atoms): 5 s each on 16 vCPUs (AMD EPYC).", "HSE06 band edges of a bulk crystal in our DFT code (12 atoms): 10 s on 16 vCPUs (AMD EPYC).", "HSE06 band edges of a bulk crystal in our DFT code (6 atoms): 30 s on 16 vCPUs (Intel Xeon).", "r²SCAN+rVV10 relaxation of a slab in our DFT code, 3 runs (126 to 270 atoms): 187 to 881 s each on 16 vCPUs (Intel Xeon).", "r²SCAN+rVV10 single point of a slab in our DFT code (270 atoms): 414 s on 60 vCPUs (Intel Xeon).", "r²SCAN+rVV10 single point of a slab in our DFT code, 2 runs (126 to 144 atoms): 55 to 268 s each on 16 vCPUs (Intel Xeon)."]}